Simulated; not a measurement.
{"subject": "Segregation of N to the Σ13 (431)[-111] symmetric tilt boundary of Cu (fcc)", "series": ["Guests at the Σ13 (431)[-111] symmetric tilt boundary of Cu (fcc), in which the guest changes", "N at the grain boundaries of Cu (fcc), in which the boundary changes", "N at the Σ13 (431)[-111] symmetric tilt boundary of fcc metals, in which the host changes"], "method": "Plane-wave PAW r²SCAN, at a cutoff of 510 eV, with no spin–orbit coupling, zero-point energy or entropy. The periodic cell has 204 sites and one guest for every 0.98 nm² of the boundary, 9.8 Å from its images. Its size is fixed, and its second boundary, whose atoms are held, is 12.2 Å away. The learned potential PET-MAD proposed forms at the boundary from 72 starts. r²SCAN relaxed 9 of those forms, mostly the likeliest to be lowest. The perfect crystal, in a cell of 108 sites, was searched likewise. The starts had the guest both on sites and in holes, and an atom that it replaces goes to the perfect crystal. A guest beside a vacancy wasn't tried, and a large one may lie lower there. Relaxations ran to 0.015 eV/Å, looser than the program's default, on 4 k-points with a Gaussian smearing of 0.25 eV. Each energy is a single point on 25 k-points, at a smearing of 0.15 eV, with a search for lower electronic states, extrapolated to no smearing. In those the program solves a few k-points and interpolates to the rest, which isn't its default, and the search's trials take a coarser mesh. The other cells' meshes are about as dense. The other methods are such single points on r²SCAN's lowest structures, scaled to their own volume of Cu: PBEsol (480 eV, lengths × 0.9964) and RPBE (480 eV, lengths × 1.0269). Neighbours are an element's atoms up to 1.25 times as far as its nearest. A segregation energy is a form's energy less that of the guest's lowest form in the perfect crystal, so a negative one means that the boundary binds it. Whether the guest would dissolve or precipitate isn't tested.", "known_errors": "In our tests on 14 cases in metals, twice the area moved the lowest segregation energy by 0.04 eV on average (6% of the mean size, and at most 0.20 eV), and the change in the work of separation by 0.05 eV on average (5% of the mean size, and at most 0.39 eV). Harder searches on other potentials found a form over 0.05 eV lower, in the bulk or at the boundary, in none of 40 random cases, and on the faces in 1 of 40.", "lab_check": "This sort missed its lab check, of segregation energies in metals. Differences between guests' enthalpies in one metal were off by 0.43 eV, or 139% of their measured size. The median of three of our higher-energy boundaries stood for a polycrystal. Ours is the lowest site's energy at 0 K, while a measurement is made hot, and averages over many sites.", "clean_boundary": {"method": "r²SCAN", "crystal": "fcc", "sigma": 13, "disorientation_deg": 27.8, "energy_J_m2": 0.94, "excess_volume_A": 0.28, "work_of_separation_J_m2": 2.81, "roomiest_hole_radius_A": 1.92, "roomiest_hole_radius_in_the_bulk_A": 1.79, "repeat_in_coincidence_cells": 1, "found_by": "A search of 692 trials on interatomic potentials, ranked by the learned PET-MAD, varied the grains' slide, the boundary's number of atoms and its repeat, at the crystal's composition. r²SCAN relaxed the lowest candidates, and this is the lowest of those that ended soundly, or the simplest that ties with it. Another form lies within 3% of its energy."}, "in_the_perfect_crystal": [{"form": "interstitial", "r²SCAN": {"nearest_site_of_the_clean_cell_A": 1.79, "guest_to_neighbours_A": {"Cu": [1.91, 1.91, 1.91, 1.91, 1.91, 1.91]}, "guest_Voronoi_volume_A3": 7.0, "largest_move_of_the_host_A": 0.13, "guest_Bader_charge_e": -1.26}}, {"form": "off its site, with one Cu site left empty 1.6 Å away", "r²SCAN": {"site_without_the_guest": {"neighbours": "12 Cu at a mean 2.53 Å", "Voronoi_volume_A3": 11.4}, "guest_off_that_site_A": 1.63, "guest_to_neighbours_A": {"Cu": [1.88, 1.89, 1.89, 1.89, 1.98]}, "guest_Voronoi_volume_A3": 9.6, "largest_move_of_the_host_A": 0.1, "guest_Bader_charge_e": -1.16, "above_the_lowest_eV": 0.8}}], "at_the_boundary": [{"form": "interstitial, 1.2 Å from the plane", "such_places_per_nm2": 6.14, "r²SCAN": {"nearest_site_of_the_clean_cell_A": 1.74, "guest_to_neighbours_A": {"Cu": [1.96, 1.99, 2.0, 2.02, 2.09, 2.1, 2.26]}, "guest_Voronoi_volume_A3": 8.1, "largest_move_of_the_host_A": 0.23, "guest_Bader_charge_e": -1.22, "segregation_energy_eV": -0.76}}, {"form": "in place of Cu, on the plane", "such_places_per_nm2": 3.07, "r²SCAN": {"site_without_the_guest": {"neighbours": "9 Cu at a mean 2.42 Å", "Voronoi_volume_A3": 11.4}, "guest_off_that_site_A": 1.49, "guest_to_neighbours_A": {"Cu": [2.02, 2.02, 2.05, 2.07, 2.07, 2.11, 2.14]}, "guest_Voronoi_volume_A3": 8.4, "largest_move_of_the_host_A": 0.7, "guest_Bader_charge_e": -1.22, "segregation_energy_eV": -0.72}}, {"form": "interstitial, on the plane", "such_places_per_nm2": 3.07, "r²SCAN": {"nearest_site_of_the_clean_cell_A": 1.49, "guest_to_neighbours_A": {"Cu": [1.9, 1.93, 1.96, 1.97, 2.02, 2.02]}, "guest_Voronoi_volume_A3": 8.1, "largest_move_of_the_host_A": 0.7, "guest_Bader_charge_e": -1.23, "segregation_energy_eV": -0.68}}, {"form": "interstitial, on the plane", "such_places_per_nm2": 3.07, "r²SCAN": {"nearest_site_of_the_clean_cell_A": 1.86, "guest_to_neighbours_A": {"Cu": [1.98, 1.98, 2.01, 2.01, 2.08, 2.19, 2.22]}, "guest_Voronoi_volume_A3": 8.0, "largest_move_of_the_host_A": 0.13, "guest_Bader_charge_e": -1.21, "segregation_energy_eV": -0.63}}, {"form": "interstitial, 1.4 Å from the plane", "such_places_per_nm2": 6.14, "r²SCAN": {"nearest_site_of_the_clean_cell_A": 1.46, "guest_to_neighbours_A": {"Cu": [1.96, 1.96, 1.97, 2.03, 2.1, 2.32]}, "guest_Voronoi_volume_A3": 8.8, "largest_move_of_the_host_A": 0.53, "guest_Bader_charge_e": -1.15, "segregation_energy_eV": -0.53}}, {"form": "interstitial, 1.2 Å from the plane", "such_places_per_nm2": 6.14, "r²SCAN": {"nearest_site_of_the_clean_cell_A": 1.65, "guest_to_neighbours_A": {"Cu": [1.94, 1.95, 1.98, 2.01, 2.1, 2.11]}, "guest_Voronoi_volume_A3": 8.6, "largest_move_of_the_host_A": 0.34, "guest_Bader_charge_e": -1.17, "segregation_energy_eV": -0.52}}, {"form": "in place of Cu, 2.6 Å from the plane (the tightest site)", "such_places_per_nm2": 6.14, "r²SCAN": {"site_without_the_guest": {"neighbours": "12 Cu at a mean 2.52 Å", "Voronoi_volume_A3": 11.3}, "guest_off_that_site_A": 1.27, "guest_to_neighbours_A": {"Cu": [1.91, 1.93, 1.95, 1.96, 1.98]}, "guest_Voronoi_volume_A3": 9.7, "largest_move_of_the_host_A": 0.65, "guest_Bader_charge_e": -1.14, "segregation_energy_eV": 0.35}}], "lowest_form": {"segregation_energy_eV": {"r²SCAN": -0.76, "PBEsol": -0.77, "RPBE": -0.55}, "agreement": "The methods agree on the sign. In r²SCAN, PBEsol and RPBE the boundary binds the guest. They span 0.22 eV, or 29% of the largest."}, "cohesion": {"method": "The cell is parted at the weakest cut that was found for the clean boundary (others may be as weak) by 13 Å of vacuum, with a dipole correction, and relaxed. The change in the work of separation is the guest's energy on the faces less that in its lowest form at the boundary (Rice and Wang's measure), so a positive one strengthens it and a negative one embrittles it. This is ideal brittle parting, with no plasticity, and it matters only as far as the guest gathers there. r²SCAN relaxed 10 of the potential's forms on the faces.", "lab_check": "This sort passed its lab check, of the sign of a guest's effect on cohesion in metals. Most of those measurements are loose, and the size of the change is unchecked.", "with_the_guest_in_its_lowest_form_on_or_just_under_either_face": {"form": "added, 0.4 Å beneath the outermost plane of a face, though open to the vacuum", "r²SCAN": {"guest_to_neighbours_A": {"Cu": [1.87, 1.89, 1.92, 1.96, 2.33]}, "largest_move_of_the_host_A": 0.15, "guest_Bader_charge_e": -1.15, "change_in_work_function_eV": 0.05, "segregation_energy_eV": -1.02}, "change_in_work_of_separation_eV_per_guest": {"r²SCAN": -0.26, "PBEsol": -0.29, "RPBE": -0.32}, "at_this_coverage": {"r²SCAN": {"J_m2": -0.04, "percent_of_the_clean_work": -1.5}}, "agreement": "The methods agree on the sign. In r²SCAN, PBEsol and RPBE it lowers the work of separation of the boundary. They span 0.06 eV, or 19% of the largest."}, "with_the_guest_left_where_that_cut_finds_it": {"form": "added, in the outermost plane of a face", "r²SCAN": {"guest_to_neighbours_A": {"Cu": [1.85, 1.87, 1.97, 2.05, 2.12]}, "largest_move_of_the_host_A": 0.98, "guest_Bader_charge_e": -1.18, "change_in_work_function_eV": 0.02, "segregation_energy_eV": -0.89}, "change_in_work_of_separation_eV_per_guest": {"r²SCAN": -0.14, "PBEsol": -0.12, "RPBE": -0.2}, "at_this_coverage": {"r²SCAN": {"J_m2": -0.02, "percent_of_the_clean_work": -0.8}}, "agreement": "The methods agree on the sign. In r²SCAN, PBEsol and RPBE it lowers the work of this parting, which isn't the easiest. They span 0.08 eV, or 40% of the largest."}}, "structure": {"about": "The lowest form at the boundary, relaxed in r²SCAN, in Å, from the guest outwards. The boundary is normal to z.", "cell": [[8.258, 5.263, 0.0], [-2.064, 10.526, 0.0], [0.0, 0.0, 24.396]], "atoms": "N 0.00 0.00 0.00; Cu -1.11 -1.16 -1.12; Cu -1.03 0.98 1.39; Cu 1.05 1.70 -0.08; Cu 1.41 -0.47 1.36; Cu -0.91 -1.49 1.16; Cu 1.09 -0.13 -1.79; Cu -1.06 1.30 -1.51; Cu 0.99 -2.60 -1.23; Cu -3.11 0.31 -0.35; Cu 3.23 0.34 -0.32; Cu 1.07 1.79 2.60; Cu -1.08 3.20 0.05; Cu 1.07 -3.00 1.21; Cu -1.02 -0.48 -3.40; Cu 1.02 2.30 -2.60; Cu -0.99 -0.95 3.41; Cu 3.08 -2.10 0.03; Cu -3.13 -2.11 0.04; Cu -1.05 -3.63 -0.08; Cu -3.11 2.29 1.22; Cu 3.12 2.29 1.23; Cu 1.10 3.76 1.19; Cu -1.05 -2.99 -2.65; Cu 3.09 -1.50 -2.32; Cu -3.03 0.42 2.86; Cu -1.03 3.28 2.40; Cu -3.15 -1.51 -2.33; Cu 1.03 -1.91 -3.65; Cu 3.05 2.75 -1.19; Cu 3.19 0.42 2.86; Cu -3.15 2.74 -1.20; Cu -3.08 0.91 -2.92; Cu 3.10 0.91 -2.91; Cu -3.05 -1.99 2.38; Cu -1.00 1.43 3.99; Cu 3.11 -2.00 2.38; Cu -1.02 -3.48 2.54; Cu 1.11 0.00 4.29; Cu 1.02 4.19 -1.04; Cu 1.03 -2.39 3.60; Cu 1.06 0.52 -4.34; Cu -1.05 3.75 -2.31; Cu -1.04 1.93 -4.00; Cu 1.10 -4.95 -0.32; Cu -3.08 -3.94 -1.55; Cu 1.05 -4.37 -2.95; Cu -3.04 -4.36 1.30; Cu -3.10 2.86 3.62; Cu 3.11 2.87 3.62; Cu 1.08 4.33 3.42; Cu -1.03 -2.33 -5.07; Cu 1.06 2.43 5.04; Cu 1.12 -4.84 2.84; Cu -3.09 -0.89 -4.74; Cu 3.11 -0.88 -4.73; Cu -0.97 -5.37 -1.85; Cu -3.07 -1.39 4.74; Cu 3.08 3.34 -3.67; Cu 3.13 -1.39 4.73; Cu -3.10 3.35 -3.66; Cu -1.01 -2.84 5.02; Cu -0.98 -0.38 5.78; Cu -1.01 0.13 -5.78; Cu 1.03 2.94 -5.06; Cu 1.05 4.78 -3.37; Cu -0.78 -5.73 1.39; Cu 3.37 4.81 1.38; Cu 3.10 -3.33 -4.01; Cu -3.11 -3.33 -4.02; Cu -1.00 3.88 4.75; Cu -3.06 1.03 5.38; Cu 3.13 1.03 5.37; Cu -3.06 -3.84 3.98; Cu 3.12 5.17 -1.87; Cu 1.06 -1.28 -6.13; Cu 3.12 -3.84 3.98; Cu 1.08 6.17 1.28; Cu -3.09 1.54 -5.42; Cu 3.10 1.54 -5.42; Cu 1.06 -1.82 6.08; Cu -1.02 4.37 -4.74; Cu -1.01 -4.76 -4.38; Cu 1.04 -3.72 -5.42; Cu -1.01 2.03 6.44; Cu 1.03 6.57 -1.54; Cu -0.95 -5.26 4.27; Cu 1.08 0.61 6.79; Cu 1.07 -4.23 5.36; Cu -1.03 2.54 -6.43; Cu 1.05 1.14 -6.85; Cu -3.09 -6.32 -1.06; Cu -3.07 -5.73 -3.38; Cu 3.17 5.27 4.30; Cu -3.04 -6.78 1.17; Cu 3.07 6.91 -0.09; Cu 3.10 -2.72 -6.43; Cu -3.07 3.45 6.08; Cu -3.10 -2.72 -6.44; Cu 1.08 4.88 5.78; Cu 3.13 3.45 6.09; Cu -3.03 -6.21 3.40; Cu -1.00 -1.70 -7.48; Cu -3.06 -0.25 -7.19; Cu -3.06 -0.80 7.16; Cu -3.07 -3.24 6.43; Cu 3.13 -0.25 -7.19; Cu 3.12 -3.24 6.43; Cu 3.14 -0.80 7.15; Cu -1.00 -2.24 7.48; Cu 3.12 5.78 -4.37; Cu 3.12 3.98 -6.13; Cu 1.06 5.39 -5.78; Cu -1.02 -4.12 -6.86; Cu 3.09 7.02 2.56; Cu 1.07 3.03 7.48; Cu -0.99 0.20 8.20; Cu -0.99 -4.65 6.78; Cu -3.07 -5.13 -5.79; Cu -1.00 0.76 -8.24; Cu 1.06 3.56 -7.48; Cu -0.99 4.47 7.16; Cu 1.02 -3.08 -7.91; Cu 3.08 7.57 -2.61; Cu -3.07 1.62 7.85; Cu 3.12 1.62 7.85; Cu -3.05 -5.65 5.77; Cu 1.10 -0.67 -8.60; Cu 1.08 -1.22 8.55; Cu 1.06 -3.65 7.85; Cu 3.08 2.18 -7.92; Cu -3.11 2.18 -7.91; Cu -1.00 5.02 -7.19; Cu -1.01 -6.55 -6.13; Cu -1.01 2.61 8.85; Cu -1.02 3.12 -8.78; Cu 1.06 1.20 9.28; Cu 3.14 5.88 6.79; Cu -3.08 -2.14 -8.78; Cu 3.11 -2.14 -8.78; Cu 1.01 1.79 -9.40; Cu -3.09 -7.58 -5.06; Cu 3.12 7.69 5.02; Cu -3.07 -2.66 8.85; Cu 3.12 -2.65 8.85; Cu -3.06 -4.50 -8.24; Cu 3.11 6.41 -6.85; Cu 1.08 5.46 8.20; Cu -0.99 -1.06 -9.82; Cu 3.14 4.04 8.55; Cu -1.05 -3.47 -9.40; Cu -0.98 -1.65 9.89; Cu -3.05 -0.20 9.61; Cu -3.05 -5.06 8.20; Cu 3.15 -0.20 9.61; Cu -3.05 0.48 -9.67; Cu -1.00 -4.06 9.27; Cu 3.15 0.47 -9.67; Cu 3.17 4.59 -8.60; Cu 1.06 6.03 -8.23; Cu -0.96 -5.94 -8.61; Cu 1.08 3.62 9.89; Cu -3.06 -6.96 -7.48; Cu -0.99 0.80 10.66; Cu 1.07 4.21 -9.82; Cu -0.98 -6.48 8.55; Cu 1.03 -3.04 10.34; Cu 1.08 -4.79 -9.67; Cu -0.98 5.07 9.61; Cu -3.06 -7.50 7.48; Cu 3.09 2.22 10.35; Cu -3.10 2.22 10.35; Cu 1.05 -0.10 -10.99; Cu 1.11 -0.64 11.02; Cu -1.04 1.28 -10.99; Cu 0.79 -2.62 -10.99; Cu 3.04 -1.55 -10.99; Cu -3.15 -1.55 -10.99; Cu -1.09 3.71 -10.99; Cu 2.85 2.64 -10.99; Cu -1.00 3.16 11.19; Cu 3.13 6.46 9.28; Cu -3.34 2.64 -10.99; Cu -3.06 -2.10 11.19; Cu 3.13 -2.10 11.19; Cu -3.06 -4.47 10.66; Cu 1.01 1.79 11.81; Cu -3.06 -6.32 -9.82; Cu -3.10 -3.98 -10.99; Cu 3.08 7.06 -9.40; Cu -0.99 -1.06 -12.16; Cu -1.02 -5.36 -10.99; Cu 1.07 6.06 10.66; Cu -1.05 -3.47 11.81; Cu 3.17 4.62 11.02; Cu -3.05 -6.91 9.89; Cu -3.05 0.48 12.09; Cu 3.15 0.47 12.09; Cu -0.95 -5.90 11.01; Cu 3.11 5.16 -10.99; Cu 1.03 6.55 -10.99; Cu 1.07 4.21 -12.16; Cu 1.08 -4.79 12.09; Cu -3.06 -6.32 -12.16; Cu 3.08 7.06 11.81"}, "run_times": ["relaxations with the learned potential PET-MAD, which propose the guest's sites, 4 runs (108 to 204 atoms): 190 to 827 s each on 16 vCPUs (AMD EPYC, Intel Xeon).", "r²SCAN relaxation, 3 runs (108 to 109 atoms): 95 to 154 s each on 8 vCPUs (AMD EPYC).", "r²SCAN single point, with a search for lower electronic states, in the DFT code, 2 runs (108 to 204 atoms): 36 to 79 s each on one H200.", "r²SCAN single point, with a search for lower electronic states, in the DFT code, 2 runs (108 to 109 atoms): 411 to 414 s each on 16 vCPUs (AMD EPYC).", "PBEsol stresses of the perfect crystal, for its lattice, in the DFT code (1 atoms): 4 s on 16 vCPUs (AMD EPYC).", "PBEsol single point, with a search for lower electronic states, in the DFT code, 2 runs (108 to 109 atoms): 22 to 26 s each on one H200.", "RPBE stresses of the perfect crystal, for its lattice, in the DFT code (1 atoms): 5 s on 16 vCPUs (AMD EPYC).", "RPBE single point, with a search for lower electronic states, in the DFT code (109 atoms): 30 s on one H200.", "RPBE single point, with a search for lower electronic states, in the DFT code, 6 runs (108 to 205 atoms): 30 to 56 s each on one H100.", "r²SCAN relaxation, 14 runs (204 to 205 atoms): 195 to 1,356 s each on 16 vCPUs (AMD EPYC, Intel Xeon).", "r²SCAN single point, with a search for lower electronic states, in the DFT code (204 atoms): 754 s on 32 vCPUs (AMD EPYC).", "r²SCAN relaxation, 19 runs (203 to 205 atoms): 16 to 39 s each on one H100.", "r²SCAN single point, with a search for lower electronic states, in the DFT code, 10 runs (204 to 205 atoms): 61 to 94 s each on one H100.", "PBEsol single point, with a search for lower electronic states, in the DFT code, 5 runs (204 to 205 atoms): 35 to 55 s each on one H100.", "r²SCAN relaxation (204 atoms): 14 s on one H200."]}